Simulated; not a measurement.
{"subject": "Segregation of Zr to the Σ9 (221)[1-10] symmetric tilt boundary of Cu (fcc)", "series": ["Guests at the Σ9 (221)[1-10] symmetric tilt boundary of Cu (fcc), in which the guest changes", "Zr at the grain boundaries of Cu (fcc), in which the boundary changes", "Zr at the Σ9 (221)[1-10] symmetric tilt boundary of fcc metals, in which the host changes"], "method": "Plane-wave PAW r²SCAN, at a cutoff of 450 eV, with no spin–orbit coupling, zero-point energy or entropy. The periodic cell has 160 sites and one guest for every 0.77 nm² of the boundary, 9.1 Å from its images. Its size is fixed, and its second boundary, whose atoms are held, is 12.2 Å away. The learned potential PET-MAD proposed forms at the boundary from 21 starts. r²SCAN relaxed 6 of those forms, mostly the likeliest to be lowest. The perfect crystal, in a cell of 108 sites, was searched likewise. The starts had the guest both on sites and in holes, and an atom that it replaces goes to the perfect crystal. A guest beside a vacancy wasn't tried, and a large one may lie lower there. Relaxations ran to 0.015 eV/Å, looser than the program's default, on 5 k-points with a Gaussian smearing of 0.25 eV. Each energy is a single point on 31 k-points, at a smearing of 0.15 eV, with a search for lower electronic states, extrapolated to no smearing. In those the program solves a few k-points and interpolates to the rest, which isn't its default, and the search's trials take a coarser mesh. The other cells' meshes are about as dense. The other methods are such single points on r²SCAN's lowest structures, scaled to their own volume of Cu: PBEsol (360 eV, lengths × 0.9964) and RPBE (360 eV, lengths × 1.0269). Neighbours are an element's atoms up to 1.25 times as far as its nearest. A segregation energy is a form's energy less that of the guest's lowest form in the perfect crystal, so a negative one means that the boundary binds it. Whether the guest would dissolve or precipitate isn't tested.", "known_errors": "In our tests on 14 cases in metals, twice the area moved the lowest segregation energy by 0.04 eV on average (6% of the mean size, and at most 0.20 eV), and the change in the work of separation by 0.05 eV on average (5% of the mean size, and at most 0.39 eV). Harder searches on other potentials found a form over 0.05 eV lower, in the bulk or at the boundary, in none of 40 random cases, and on the faces in 1 of 40.", "lab_check": "This sort missed its lab check, of segregation energies in metals. Differences between guests' enthalpies in one metal were off by 0.43 eV, or 139% of their measured size. The median of three of our higher-energy boundaries stood for a polycrystal. Ours is the lowest site's energy at 0 K, while a measurement is made hot, and averages over many sites.", "clean_boundary": {"method": "r²SCAN", "crystal": "fcc", "sigma": 9, "disorientation_deg": 38.94, "energy_J_m2": 0.876, "excess_volume_A": 0.25, "work_of_separation_J_m2": 2.66, "roomiest_hole_radius_A": 1.96, "roomiest_hole_radius_in_the_bulk_A": 1.79, "repeat_in_coincidence_cells": 1, "found_by": "A search of 1,177 trials on interatomic potentials, ranked by the learned PET-MAD, varied the grains' slide, the boundary's number of atoms and its repeat, at the crystal's composition. r²SCAN relaxed the lowest candidates, and this is the lowest of those that ended soundly, or the simplest that ties with it."}, "in_the_perfect_crystal": [{"form": "in place of Cu", "r²SCAN": {"site_without_the_guest": {"neighbours": "12 Cu at a mean 2.53 Å", "Voronoi_volume_A3": 11.4}, "guest_to_neighbours_A": {"Cu": [2.63, 2.63, 2.63, 2.63, 2.63, 2.63, 2.63, 2.63, 2.63, 2.63, 2.63, 2.63]}, "guest_Voronoi_volume_A3": 12.9, "largest_move_of_the_host_A": 0.11, "guest_Bader_charge_e": 1.51}}], "at_the_boundary": [{"form": "in place of Cu, 1.1 Å from the plane (the roomiest site)", "such_places_per_nm2": 10.43, "r²SCAN": {"site_without_the_guest": {"neighbours": "10 Cu at a mean 2.50 Å", "Voronoi_volume_A3": 12.4}, "guest_off_that_site_A": 0.49, "guest_to_neighbours_A": {"Cu": [2.5, 2.61, 2.61, 2.66, 2.66, 2.72, 2.77, 2.78, 2.85, 2.85, 2.94, 3.05, 3.05]}, "guest_Voronoi_volume_A3": 14.5, "largest_move_of_the_host_A": 0.43, "guest_Bader_charge_e": 1.61, "segregation_energy_eV": -0.75}}, {"form": "in place of Cu, 1.6 Å from the plane", "such_places_per_nm2": 10.43, "r²SCAN": {"site_without_the_guest": {"neighbours": "12 Cu at a mean 2.58 Å", "Voronoi_volume_A3": 12.1}, "guest_off_that_site_A": 0.31, "guest_to_neighbours_A": {"Cu": [2.57, 2.58, 2.61, 2.61, 2.62, 2.63, 2.76, 2.77, 2.77, 2.79, 2.8, 2.85, 3.1]}, "guest_Voronoi_volume_A3": 14.0, "largest_move_of_the_host_A": 0.26, "guest_Bader_charge_e": 1.55, "segregation_energy_eV": -0.39}}, {"form": "in place of Cu, 3.4 Å from the plane", "such_places_per_nm2": 10.43, "r²SCAN": {"site_without_the_guest": {"neighbours": "12 Cu at a mean 2.54 Å", "Voronoi_volume_A3": 11.5}, "guest_to_neighbours_A": {"Cu": [2.62, 2.63, 2.63, 2.63, 2.63, 2.63, 2.66, 2.66, 2.66, 2.73, 2.73, 2.75]}, "guest_Voronoi_volume_A3": 13.3, "largest_move_of_the_host_A": 0.32, "guest_Bader_charge_e": 1.53, "segregation_energy_eV": -0.27}}, {"form": "in place of Cu, 2.2 Å from the plane", "such_places_per_nm2": 10.43, "r²SCAN": {"site_without_the_guest": {"neighbours": "11 Cu at a mean 2.52 Å", "Voronoi_volume_A3": 12.0}, "guest_off_that_site_A": 0.31, "guest_to_neighbours_A": {"Cu": [2.56, 2.56, 2.57, 2.57, 2.61, 2.61, 2.71, 2.71, 2.74, 2.75, 2.84]}, "guest_Voronoi_volume_A3": 13.8, "largest_move_of_the_host_A": 0.32, "guest_Bader_charge_e": 1.52, "segregation_energy_eV": -0.25}}, {"form": "in place of Cu, 2.9 Å from the plane (the tightest site)", "such_places_per_nm2": 10.43, "r²SCAN": {"site_without_the_guest": {"neighbours": "12 Cu at a mean 2.52 Å", "Voronoi_volume_A3": 11.3}, "guest_to_neighbours_A": {"Cu": [2.54, 2.61, 2.61, 2.63, 2.63, 2.69, 2.7, 2.7, 2.7, 2.7, 2.73, 2.73]}, "guest_Voronoi_volume_A3": 13.3, "largest_move_of_the_host_A": 0.5, "guest_Bader_charge_e": 1.53, "segregation_energy_eV": -0.03}}, {"form": "in place of Cu, 0.5 Å from the plane", "such_places_per_nm2": 10.43, "r²SCAN": {"site_without_the_guest": {"neighbours": "10 Cu at a mean 2.47 Å", "Voronoi_volume_A3": 11.7}, "guest_to_neighbours_A": {"Cu": [2.48, 2.56, 2.57, 2.63, 2.64, 2.64, 2.64, 2.67, 2.72, 2.72]}, "guest_Voronoi_volume_A3": 14.1, "largest_move_of_the_host_A": 0.35, "guest_Bader_charge_e": 1.51, "segregation_energy_eV": 0.04}}], "lowest_form": {"segregation_energy_eV": {"r²SCAN": -0.75, "PBEsol": -0.74, "RPBE": -0.58}, "agreement": "The methods agree on the sign. In r²SCAN, PBEsol and RPBE the boundary binds the guest. They span 0.17 eV, or 23% of the largest."}, "cohesion": {"method": "The cell is parted at the weakest cut that was found for the clean boundary (others may be as weak) by 13 Å of vacuum, with a dipole correction, and relaxed. The change in the work of separation is the guest's energy on the faces less that in its lowest form at the boundary (Rice and Wang's measure), so a positive one strengthens it and a negative one embrittles it. This is ideal brittle parting, with no plasticity, and it matters only as far as the guest gathers there. r²SCAN relaxed 4 of the potential's forms on the faces.", "lab_check": "This sort passed its lab check, of the sign of a guest's effect on cohesion in metals. Most of those measurements are loose, and the size of the change is unchecked.", "with_the_guest_in_its_lowest_form_on_or_just_under_either_face": {"form": "in place of Cu, 0.6 Å beneath the outermost plane of a face, though open to the vacuum", "r²SCAN": {"site_without_the_guest": {"neighbours": "9 Cu at a mean 2.51 Å"}, "guest_off_that_site_A": 0.53, "guest_to_neighbours_A": {"Cu": [2.62, 2.62, 2.65, 2.65, 2.67, 2.67, 2.9, 2.9, 2.9, 3.21]}, "largest_move_of_the_host_A": 0.11, "guest_Bader_charge_e": 1.49, "change_in_work_function_eV": -0.17, "segregation_energy_eV": -0.48}, "change_in_work_of_separation_eV_per_guest": {"r²SCAN": 0.27, "PBEsol": 0.31, "RPBE": 0.47}, "at_this_coverage": {"r²SCAN": {"J_m2": 0.06, "percent_of_the_clean_work": 2.1}}, "agreement": "The methods agree on the sign. In r²SCAN, PBEsol and RPBE it raises the work of separation of the boundary. They span 0.20 eV, or 43% of the largest."}, "with_the_guest_left_where_that_cut_finds_it": {"form": "in place of Cu, in the outermost plane of a face", "r²SCAN": {"site_without_the_guest": {"neighbours": "9 Cu at a mean 2.51 Å"}, "guest_off_that_site_A": 0.45, "guest_to_neighbours_A": {"Cu": [2.63, 2.63, 2.63, 2.63, 2.65, 2.65, 2.83, 2.84, 2.84]}, "largest_move_of_the_host_A": 0.16, "guest_Bader_charge_e": 1.46, "change_in_work_function_eV": -0.31, "segregation_energy_eV": -0.26}, "change_in_work_of_separation_eV_per_guest": {"r²SCAN": 0.49, "PBEsol": 0.53, "RPBE": 0.67}, "at_this_coverage": {"r²SCAN": {"J_m2": 0.1, "percent_of_the_clean_work": 3.8}}, "agreement": "The methods agree on the sign. In r²SCAN, PBEsol and RPBE it raises the work of this parting, which isn't the easiest. They span 0.18 eV, or 27% of the largest."}}, "structure": {"about": "The lowest form at the boundary, relaxed in r²SCAN, in Å, from the guest outwards. The boundary is normal to z.", "cell": [[5.057, 7.585, 0.0], [-5.057, 7.585, 0.0], [0.0, 0.0, 24.346]], "atoms": "Zr 0.00 0.00 0.00; Cu 0.01 -2.23 1.12; Cu 1.36 2.23 0.01; Cu -1.36 2.23 0.01; Cu -2.62 -0.02 -0.48; Cu 2.62 -0.02 -0.48; Cu 0.00 1.64 2.17; Cu -1.28 -2.23 -1.04; Cu 1.29 -2.23 -1.04; Cu 1.27 1.19 -2.26; Cu -1.27 1.19 -2.26; Cu 0.00 -0.92 -2.79; Cu -1.21 -0.56 2.75; Cu 1.22 -0.56 2.75; Cu -2.47 -1.84 1.08; Cu 2.48 -1.84 1.08; Cu -2.48 1.44 2.07; Cu 2.49 1.45 2.07; Cu 0.00 3.32 -1.71; Cu 2.53 -0.93 -2.82; Cu -2.53 -0.93 -2.82; Cu -1.23 3.79 1.73; Cu 1.24 3.79 1.72; Cu 0.00 -2.70 3.48; Cu -2.55 3.32 -1.75; Cu 2.55 3.32 -1.75; Cu -1.36 -4.01 1.74; Cu 0.00 -4.25 -1.71; Cu 1.38 -4.01 1.74; Cu 0.00 0.72 4.55; Cu 3.81 1.21 -2.33; Cu -3.81 1.21 -2.33; Cu -3.77 -0.55 2.80; Cu 3.77 -0.55 2.79; Cu -0.01 2.45 -4.06; Cu 1.26 -3.01 -3.47; Cu -1.26 -3.01 -3.47; Cu 1.26 0.34 -4.62; Cu -1.27 0.33 -4.62; Cu -2.51 -2.62 3.47; Cu 2.51 -2.62 3.47; Cu -1.28 2.82 4.00; Cu 1.28 2.83 4.00; Cu 2.51 0.70 4.55; Cu -2.51 0.70 4.55; Cu 2.53 2.46 -4.09; Cu -2.54 2.46 -4.09; Cu -0.01 -1.76 -5.23; Cu 1.25 -1.37 5.20; Cu -1.26 -1.37 5.20; Cu -1.25 5.34 -1.00; Cu 1.27 5.34 -1.00; Cu 1.23 -5.54 -0.02; Cu -1.22 -5.54 -0.02; Cu 1.26 4.57 -3.46; Cu -1.27 4.57 -3.46; Cu 0.01 5.81 1.10; Cu 3.79 0.33 -4.64; Cu -3.80 0.33 -4.64; Cu 2.52 -1.77 -5.23; Cu -2.54 -1.77 -5.23; Cu 0.00 4.98 3.48; Cu -1.27 -4.83 4.00; Cu 1.27 -4.83 4.00; Cu 0.00 -6.10 2.11; Cu -0.01 -5.11 -4.09; Cu 3.78 -1.37 5.22; Cu -3.78 -1.37 5.22; Cu -0.01 1.61 -6.42; Cu 1.26 1.98 6.35; Cu -1.27 1.97 6.35; Cu 0.00 -3.51 5.79; Cu -0.01 -0.10 6.97; Cu 1.25 3.72 -5.85; Cu -1.27 3.72 -5.85; Cu -0.01 4.09 5.79; Cu 2.52 1.61 -6.43; Cu -2.54 1.61 -6.43; Cu 1.25 -0.51 -6.99; Cu 1.25 -3.86 -5.86; Cu -1.28 -0.51 -6.99; Cu -1.27 -3.86 -5.86; Cu 2.51 -3.50 5.79; Cu -2.52 -3.50 5.79; Cu 0.00 6.64 -2.83; Cu 2.52 -0.11 6.98; Cu -2.53 -0.11 6.98; Cu 0.00 7.54 -0.51; Cu -0.01 5.81 -5.23; Cu 3.78 -0.52 -7.00; Cu 1.25 -2.21 7.57; Cu -1.27 -2.21 7.57; Cu -3.80 -0.52 -7.00; Cu -0.01 -2.61 -7.64; Cu 0.00 -6.90 4.56; Cu 2.52 -2.61 -7.63; Cu -2.54 -2.61 -7.63; Cu 1.26 -5.63 6.36; Cu -1.27 -5.63 6.36; Cu -0.01 3.24 8.13; Cu -0.01 -5.98 -6.43; Cu -0.01 0.74 -8.75; Cu 1.25 2.88 -8.23; Cu -1.28 2.88 -8.23; Cu 1.25 1.16 8.76; Cu -1.28 1.16 8.76; Cu -0.01 4.97 -7.63; Cu 2.52 3.24 8.13; Cu -2.54 3.24 8.13; Cu 2.51 0.74 -8.75; Cu -2.54 0.74 -8.75; Cu -0.01 -4.34 8.13; Cu 1.26 5.37 7.57; Cu -1.28 5.37 7.57; Cu -0.01 -0.93 9.36; Cu 1.25 -4.70 -8.23; Cu -1.28 -4.70 -8.23; Cu 1.25 -1.37 -9.39; Cu -1.28 -1.37 -9.39; Cu 3.78 1.16 8.76; Cu -3.80 1.16 8.76; Cu 2.51 -0.93 9.36; Cu -2.54 -0.93 9.36; Cu 3.78 -1.38 -9.40; Cu -0.01 7.47 6.99; Cu -3.81 -1.38 -9.40; Cu 1.25 -3.06 9.89; Cu -1.28 -3.06 9.89; Cu -0.02 -3.43 -10.05; Cu -0.02 2.41 10.53; Cu 1.25 1.98 -10.56; Cu -1.28 1.98 -10.56; Cu -0.02 4.15 -10.05; Cu 2.51 -3.43 -10.05; Cu -2.55 -3.43 -10.05; Cu 1.25 4.52 9.89; Cu -1.28 4.52 9.89; Cu -0.02 -0.07 -11.06; Cu 2.51 2.41 10.53; Cu -2.54 2.41 10.53; Cu -0.01 -6.84 -8.76; Cu 1.25 0.36 11.18; Cu -1.28 0.36 11.18; Cu 2.51 -0.07 -11.06; Cu -2.55 -0.07 -11.06; Cu -0.01 6.65 9.36; Cu -0.02 -5.18 10.53; Cu 3.77 0.36 11.18; Cu -3.81 0.36 11.18; Cu -0.02 -1.81 11.69; Cu 1.25 -5.61 -10.56; Cu -1.28 -5.61 -10.56; Cu 2.51 -1.81 11.69; Cu -2.55 -1.81 11.69; Cu 1.25 3.72 -12.15; Cu -1.28 3.72 -12.15; Cu 1.25 -3.86 -12.15; Cu -1.28 -3.86 -12.15; Cu -0.02 5.77 11.69; Cu -0.02 7.52 -11.06"}, "run_times": ["relaxations with the learned potential PET-MAD, which propose the guest's sites, 3 runs (108 to 160 atoms): 88 to 320 s each on 16 vCPUs (AMD EPYC, Intel Xeon).", "r²SCAN relaxation, 5 runs (108 to 160 atoms): 95 to 267 s each on 8 vCPUs (AMD EPYC).", "r²SCAN single point, with a search for lower electronic states, in the DFT code, 2 runs (108 atoms): 354 to 514 s each on 16 vCPUs (AMD EPYC).", "PBEsol stresses of the perfect crystal, for its lattice, in the DFT code (1 atoms): 4 s on 16 vCPUs (AMD EPYC).", "PBEsol single point, with a search for lower electronic states, in the DFT code, 2 runs (108 atoms): 319 to 585 s each on 8 vCPUs (AMD EPYC).", "RPBE stresses of the perfect crystal, for its lattice, in the DFT code (1 atoms): 5 s on 16 vCPUs (AMD EPYC).", "RPBE single point, with a search for lower electronic states, in the DFT code, 2 runs (108 atoms): 466 to 680 s each on 8 vCPUs (AMD EPYC, Intel Xeon).", "r²SCAN relaxation, 8 runs (160 atoms): 137 to 998 s each on 16 vCPUs (AMD EPYC, Intel Xeon).", "r²SCAN single point, with a search for lower electronic states, in the DFT code, 2 runs (160 atoms): 53 to 70 s each on one H200.", "r²SCAN single point, with a search for lower electronic states, in the DFT code, 9 runs (160 atoms): 56 to 86 s each on one H100.", "PBEsol single point, with a search for lower electronic states, in the DFT code, 3 runs (160 atoms): 30 to 34 s each on one H100.", "PBEsol single point, with a search for lower electronic states, in the DFT code, 2 runs (160 atoms): 25 to 33 s each on one H200.", "RPBE single point, with a search for lower electronic states, in the DFT code, 3 runs (160 atoms): 28 to 37 s each on one H100.", "RPBE single point, with a search for lower electronic states, in the DFT code, 2 runs (160 atoms): 28 to 38 s each on one H200.", "r²SCAN relaxation (160 atoms): 14 s on one H200.", "r²SCAN relaxation, 6 runs (160 atoms): 13 to 16 s each on one H100."]}